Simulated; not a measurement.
{"material": "SrAg5", "structure_type": "space group P6/mmm", "space_group": "P6/mmm (191)", "method": "Plane-wave PAW DFT, on a perfect, fully ordered crystal. r²SCAN, PBEsol and RPBE each relaxed it at 0 K within its space group, and searched its primitive cell for a lower electronic or magnetic state. Each keeps its own lattice. The main method is r²SCAN, whose lattice and moments any further method takes, with no such search. Spin–orbit coupling is left out unless it's named. The values are thermal means at 295 K over the interpolated bands' Fermi surface, of both spins. ρλ is the resistivity times the mean free path if every state has the same path, and at equal specularity and reflection a lower one usually means that walls and grain boundaries cost less. Its mean is that of the mean conductivity. The ballistic conductance is per area of the named plane. Sheets are counted in the double-zone scheme where the space group sticks bands together. These values have no lab check of their own.", "conventional_cell_by_method": {"r²SCAN": {"a_A": 5.7015, "c_A": 4.6088}, "PBEsol": {"a_A": 5.626, "c_A": 4.5636}, "RPBE": {"a_A": 5.8522, "c_A": 4.7369}}, "primitive_cell_in_r²SCAN": {"vectors_A": [[5.7015, 0.0, 0.0], [-2.8507, 4.9376, 0.0], [0.0, 0.0, 4.6088]], "fractional_sites": [["Sr", 0.0, 0.0, 0.0], ["Ag", 0.3333, 0.6667, 0.0], ["Ag", 0.6667, 0.3333, 0.0], ["Ag", 0.5, 0.0, 0.5], ["Ag", 0.0, 0.5, 0.5], ["Ag", 0.5, 0.5, 0.5]]}, "by_method": {"r²SCAN": {"rho_lambda_1e-16_ohm_m2": {"along a": 15.2, "along c": 8.2, "mean": 11.8}, "ballistic_conductance_1e15_S_m2": {"(0001)": 0.768, "(10-10)": 0.526, "(11-20)": 0.54, "(10-11)": 0.704, "mean over all planes": 0.633}, "area_of_both_spins_per_A2": 25.8, "mean_speed_1e5_m_s": 10.3, "states_per_eV_and_atom": 0.358}, "PBEsol": {"rho_lambda_1e-16_ohm_m2": {"along a": 14.7, "along c": 8.3, "mean": 11.7}, "ballistic_conductance_1e15_S_m2": {"(0001)": 0.754, "(10-10)": 0.537, "(11-20)": 0.554, "(10-11)": 0.709, "mean over all planes": 0.64}, "area_of_both_spins_per_A2": 26.1, "mean_speed_1e5_m_s": 9.66, "states_per_eV_and_atom": 0.37}, "RPBE": {"rho_lambda_1e-16_ohm_m2": {"along a": 16.2, "along c": 8.64, "mean": 12.6}, "ballistic_conductance_1e15_S_m2": {"(0001)": 0.732, "(10-10)": 0.497, "(11-20)": 0.507, "(10-11)": 0.663, "mean over all planes": 0.598}, "area_of_both_spins_per_A2": 24.4, "mean_speed_1e5_m_s": 9.88, "states_per_eV_and_atom": 0.378}, "r²SCAN with spin–orbit coupling": {"rho_lambda_1e-16_ohm_m2": {"along a": 15.4, "along c": 8.3, "mean": 12.0}, "ballistic_conductance_1e15_S_m2": {"(0001)": 0.757, "(10-10)": 0.521, "(11-20)": 0.534, "(10-11)": 0.696, "mean over all planes": 0.626}, "area_of_both_spins_per_A2": 25.5, "mean_speed_1e5_m_s": 10.2, "states_per_eV_and_atom": 0.357}, "LAK": {"rho_lambda_1e-16_ohm_m2": {"along a": 14.6, "along c": 8.03, "mean": 11.5}, "ballistic_conductance_1e15_S_m2": {"(0001)": 0.787, "(10-10)": 0.547, "(11-20)": 0.561, "(10-11)": 0.724, "mean over all planes": 0.654}, "area_of_both_spins_per_A2": 26.7, "mean_speed_1e5_m_s": 10.2, "states_per_eV_and_atom": 0.371}, "TASK": {"rho_lambda_1e-16_ohm_m2": {"along a": 16.9, "along c": 8.09, "mean": 12.4}, "ballistic_conductance_1e15_S_m2": {"(0001)": 0.776, "(10-10)": 0.491, "(11-20)": 0.499, "(10-11)": 0.68, "mean over all planes": 0.606}, "area_of_both_spins_per_A2": 24.7, "mean_speed_1e5_m_s": 11.2, "states_per_eV_and_atom": 0.321}, "HSE06": {"rho_lambda_1e-16_ohm_m2": {"along a": 14.9, "along c": 8.34, "mean": 11.8}, "ballistic_conductance_1e15_S_m2": {"(0001)": 0.76, "(10-10)": 0.534, "(11-20)": 0.546, "(10-11)": 0.702, "mean over all planes": 0.635}, "area_of_both_spins_per_A2": 25.9, "mean_speed_1e5_m_s": 11.6, "states_per_eV_and_atom": 0.316}}, "mean_rho_lambda": {"range_across_methods_as_percent_of_their_mean": 9.1, "over_copper's_in_the_same_functional": {"r²SCAN": 1.8, "PBEsol": 1.8, "RPBE": 1.81, "r²SCAN with spin–orbit coupling": 1.82, "LAK": 1.74, "TASK": 1.88, "HSE06": 1.79}}, "sheets_in_r²SCAN_at_0_K_with_at_least_1_percent_of_the_area": [{"copies": 1, "form": "open", "percent_of_the_area": 56.0, "mean_speed_1e5_m_s": 10.3}, {"copies": 2, "form": "closed, around electrons", "percent_of_the_area": 22.0, "mean_speed_1e5_m_s": 10.1}, {"copies": 1, "form": "closed, around holes", "percent_of_the_area": 8.8, "mean_speed_1e5_m_s": 8.82}, {"copies": 3, "form": "closed, around electrons", "percent_of_the_area": 11.0, "mean_speed_1e5_m_s": 11.6}, {"copies": 1, "form": "closed, around holes", "percent_of_the_area": 2.1, "mean_speed_1e5_m_s": 7.92}], "percent_of_the_projected_states_within_0.1_eV_of_the_Fermi_level_in_r²SCAN": {"Sr s": 8, "Sr p": 2, "Sr d": 8, "Ag s": 46, "Ag p": 23, "Ag d": 12}, "run_times": ["r²SCAN relaxation of the crystal, with a search for lower electronic states, in the DFT code (6 atoms): 112 s on 32 vCPUs (Intel Xeon).", "PBEsol relaxation of the crystal, with a search for lower electronic states, in the DFT code (6 atoms): 46 s on 32 vCPUs (AMD EPYC 9755).", "RPBE relaxation of the crystal, with a search for lower electronic states, in the DFT code (6 atoms): 29 s on 32 vCPUs (AMD EPYC).", "r²SCAN Fermi surface, in the DFT code (6 atoms): 27 s on 16 vCPUs (Intel Xeon 6975P-C).", "PBEsol Fermi surface, in the DFT code (6 atoms): 13 s on 16 vCPUs (AMD EPYC 9755).", "RPBE Fermi surface, in the DFT code (6 atoms): 8 s on 16 vCPUs (AMD EPYC 9R45).", "r²SCAN with spin–orbit coupling Fermi surface, in the DFT code (6 atoms): 53 s on 16 vCPUs (Intel Xeon 6975P-C).", "LAK Fermi surface, in the DFT code (6 atoms): 30 s on 16 vCPUs (Intel Xeon 6975P-C).", "TASK Fermi surface, in the DFT code (6 atoms): 27 s on 16 vCPUs (Intel Xeon Platinum 8488C).", "HSE06 Fermi surface, in the DFT code (6 atoms): 54 s on 16 vCPUs (AMD EPYC 9755)."]}